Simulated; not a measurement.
{"material": "I-42d SiO₂(100) on Fm-3m SrO(100)", "family": "junctions of semiconductors and insulators", "design": {"substrate": "SrO", "film": "SiO2 I-42d", "fit": 1}, "method": "One abrupt interface between two stoichiometric slabs in vacuum, at 0 K, with the film strained to the substrate. Indices are on the axes of each space group's standard setting. Each crystal was relaxed beforehand in r²SCAN+rVV10 in VASP. The learned potential PET-MAD ranked its faces and endings, and with D3 chose the arrangement, and but for magnetic metals and some other magnets set the film's thinning and inner displacements and each slab's far face, which DFT holds as they are. r²SCAN+rVV10 in our DFT code (PAW, 480 eV, dipole correction) relaxed up to 6 Å on each side of the interface, and the same atoms of each slab alone, for up to three pairs of endings. The values are those of the pair with the highest work of separation less the cost of its two cuts, which is the potential's. That pair's bare film is then compared, by its shape, with a table, made once beforehand, of the substrates that this library's calculations relaxed for the same cut of its face. Here the most like of them lies clearly above the lowest in a cell that tiles this one, of those with no more paired anions. So the film is also started from that lowest slab, strained to fit, and relaxed and run in the same way as the search's. It ends 0.86 J/m² lower, so the work of separation, the film's bare levels and the dipole are that film's. The field that carries the film's band edges to the interface in the joined cell is still fitted with the search's own film. Band edges are those of the unstrained bulk crystals in HSE06, plus any spin–orbit shift, lined up by the atoms' potentials in each slab's middle, and followed to the interface along any field there. The spin–orbit shifts of SrO are from r²SCAN in VASP.", "check_against_measurements": {"summary": "The valence offsets were compared with published measurements on 103 pairs, whatever face was measured, and the conduction offsets on 40, many of them derived from measured gaps. They were 0.91 and 0.93 eV off (root mean square). Half of the valence offsets were within 0.38 eV, but 19 missed by over 1 eV, and the worst by 3.9 eV. Sorted afterwards, those with a face that is said to be made neutral by a partly filled plane, or with a warning of a field, did no better than predicting no change, and those with a gap of over 6 eV were about 1.2 eV off. The work and the dipole are unchecked. About a fifth of the library was added after this comparison: most of its magnets, ordered alloys and semimetals, every crystal of over 24 atoms, and those with Pr, Nd or a noble gas.", "properties": {"valence offset": {"bar": "missed, with a mean error in a change of 0.92 eV, against a bar of 0.35 and 1.76 for predicting no change", "least_change_taken_as_resolved": "0.95 eV"}, "conduction offset": {"bar": "missed, with a mean error in a change of 0.70 eV, against a bar of 0.35 and 1.42 for predicting no change", "least_change_taken_as_resolved": "0.95 eV"}}}, "known_limit": "Our DFT code often warns that a k-mesh, which is shifted off Γ, lacks the crystal's symmetry. For 107 bulk crystals with that warning, the HSE06 gaps were within 0.1 eV of VASP's. Its effect on the slabs is untested.", "warnings": ["Nothing tests how far the two crystals would react in time, or whether this interface could be grown. Other faces, endings or oxygen contents can give very different values."], "caution": "Some of these results are doubtful; see the notes after them.", "substrate": {"formula": "SrO", "space_group": "Fm-3m", "lattice_lengths_A": [5.149, 5.149, 5.149], "face": "(100)", "cells_in_the_ending": 1, "outer_planes_before_relaxing": "SrO, SrO at 2.6 Å", "on_the_relaxed_bare_face": "each element's outermost atom lies at a depth of 0.0 Å for Sr and 0.1 Å for O", "hse06_gap_eV": 4.77, "r2scan_rvv10_gap_without_spin_orbit_coupling_eV": 3.75, "spin_orbit_coupling_included": true, "bare_ionisation_energy_eV": 4.81, "bare_electron_affinity_eV": 0.04}, "film": {"formula": "SiO2", "space_group": "I-42d", "lattice_lengths_A": [4.886, 4.886, 7.298], "face": "(100)", "cells_in_the_ending": 1, "outer_planes_before_relaxing": "O, O at 0.7 Å, Si₂ at 1.2 Å, O at 1.7 Å (the cut goes through a plane of O₂, and leaves it partly filled, with O)", "on_the_relaxed_bare_face": "each element's outermost atom lies at a depth of 0.0 Å for O and 1.2 Å for Si", "note": "The lattice lengths are the unstrained crystal's, and the bare levels the strained film's.", "hse06_gap_eV": 7.83, "r2scan_rvv10_gap_without_spin_orbit_coupling_eV": 6.53, "spin_orbit_coupling_included": false, "bare_ionisation_energy_eV": 9.84, "bare_electron_affinity_eV": 2.01}, "fit": "3 cells of SiO₂(100) on 8 of SrO(100), with [001] along [011], in 106.0 Å² and 256 atoms; the film is strained by −0.2% and −0.6% in the plane and −0.3% along its normal", "values": {"valence_offset_eV": -3.19, "conduction_offset_eV": -0.14, "work_of_separation_J_per_m2": 0.78, "shortest_distance_across_A": 1.59, "interface_dipole_eV": 1.83, "alignment": "between types I and II, as the two conduction edges are nearly level"}, "standard_errors": {}, "definitions": {"valence_offset_eV": "The film's valence edge less the substrate's.", "conduction_offset_eV": "The film's conduction edge less the substrate's.", "work_of_separation_J_per_m2": "The energy to part the interface into two relaxed slabs, with the film still strained.", "shortest_distance_across_A": "The shortest distance between an atom of the substrate and one of the film.", "interface_dipole_eV": "How far joining raises the film's levels against the substrate's, from where a common vacuum level puts them."}, "search": ["the learned potential PET-MAD, with D3's dispersion, relaxed 32 placings, and has a work of separation of 1.75 J/m² for this one, against its own bare slabs", "SrO ends, before relaxing and in one cell of its face, in SrO, SrO at 2.6 Å", "SiO₂ ends, before relaxing and in one cell of its face, in O, O at 0.7 Å, Si₂ at 1.2 Å, O at 1.7 Å (the cut goes through a plane of O₂, and leaves it partly filled, with O)"], "other_endings": [], "bonding": "shortest distance across 1.59 Å (Si–O, the film's atom first); contacts within 1.17 times their covalent radii and 0.7 Å of both atoms' shortest: Si–O 1.9 per nm² at 1.59–1.61 Å, O–Sr 8.5 per nm² at 2.34–3.01 Å, Si–Sr 0.9 per nm² at 3.27 Å", "structure": {"cell_A": [[7.282, 0.0, 0.0], [0.0, 14.563, 0.0], [0.0, 0.0, 50.4]], "symbols": "Sr O Sr O Sr O Sr O Sr O Sr O Sr O Sr O Sr O Sr O Sr O Sr O Sr O Sr O Sr O Sr O Sr O Sr O Sr O Sr O Sr O Sr O Sr O Sr O Sr O Sr O Sr O Sr O Sr O Sr O Sr O Sr O Sr O Sr O Sr O Sr O Sr O Sr O Sr O Sr O Sr O Sr O Sr O Sr O Sr O Sr O Sr O Sr O Sr O Sr O Sr O Sr O Sr O Sr O Sr O Sr O O O Si Si O O O O Si Si O O O O Si Si O O O O Si Si O O O O Si Si O O O O Si Si O O O O Si Si O O O O Si Si O O O O Si Si O O O O Si Si O O O O Si Si O O O O Si Si O O O O Si Si O O O O Si Si O O O O Si Si O O O O Si Si O O O O Si Si O O O O Si Si O O O O Si Si O O O O Si Si O O O O Si Si O O O O Si Si O O O O Si Si O O O O Si Si O O", "substrate_atoms": 112, "positions_from_the_learned_potential_A": [[7.28, 0.0, 6.71], [1.82, 1.82, 6.78], [1.82, 1.82, 9.26], [7.28, 0.0, 9.26], [0.0, 0.0, 11.84], [1.82, 1.82, 11.84], [1.82, 1.82, 14.41], [0.0, 0.0, 14.41], [0.0, 0.0, 16.99], [1.82, 1.82, 16.99], [1.83, 1.82, 19.51], [7.21, 14.49, 19.58], [7.27, 0.08, 22.22], [1.64, 1.76, 21.84], [7.28, 3.64, 6.71], [1.82, 5.46, 6.78], [1.82, 5.46, 9.26], [7.28, 3.64, 9.26], [-0.0, 3.64, 11.84], [1.82, 5.46, 11.84], [1.82, 5.46, 14.41], [-0.0, 3.64, 14.41], [-0.0, 3.64, 16.99], [1.82, 5.46, 16.99], [1.84, 5.47, 19.53], [7.28, 3.64, 19.51], [0.05, 3.61, 22.01], [1.89, 5.33, 21.89], [7.28, 7.28, 6.71], [1.82, 9.1, 6.78], [1.82, 9.1, 9.26], [7.28, 7.28, 9.26], [-0.0, 7.28, 11.84], [1.82, 9.1, 11.84], [1.82, 9.1, 14.41], [-0.0, 7.28, 14.41], [-0.0, 7.28, 16.99], [1.82, 9.1, 16.99], [1.76, 9.12, 19.69], [7.27, 7.34, 19.53], [0.36, 7.08, 22.7], [1.89, 9.16, 22.11], [7.28, 10.92, 6.71], [1.82, 12.74, 6.78], [1.82, 12.74, 9.26], [7.28, 10.92, 9.26], [-0.0, 10.92, 11.84], [1.82, 12.74, 11.84], [1.82, 12.74, 14.41], [-0.0, 10.92, 14.41], [-0.0, 10.92, 16.99], [1.82, 12.74, 16.99], [1.77, 12.73, 19.65], [7.21, 10.92, 19.42], [0.34, 10.98, 23.32], [1.77, 12.82, 22.04], [3.64, 0.0, 6.71], [5.46, 1.82, 6.78], [5.46, 1.82, 9.26], [3.64, 0.0, 9.26], [3.64, -0.0, 11.84], [5.46, 1.82, 11.84], [5.46, 1.82, 14.41], [3.64, -0.0, 14.41], [3.64, -0.0, 16.99], [5.46, 1.82, 16.99], [5.42, 1.81, 19.58], [3.66, 14.5, 19.57], [3.42, 0.28, 22.39], [5.45, 1.78, 22.02], [3.64, 3.64, 6.71], [5.46, 5.46, 6.78], [5.46, 5.46, 9.26], [3.64, 3.64, 9.26], [3.64, 3.64, 11.84], [5.46, 5.46, 11.84], [5.46, 5.46, 14.41], [3.64, 3.64, 14.41], [3.64, 3.64, 16.99], [5.46, 5.46, 16.99], [5.49, 5.48, 19.63], [3.66, 3.63, 19.51], [3.62, 3.62, 22.34], [5.55, 5.51, 22.11], [3.64, 7.28, 6.71], [5.46, 9.1, 6.78], [5.46, 9.1, 9.26], [3.64, 7.28, 9.26], [3.64, 7.28, 11.84], [5.46, 9.1, 11.84], [5.46, 9.1, 14.41], [3.64, 7.28, 14.41], [3.64, 7.28, 16.99], [5.46, 9.1, 16.99], [5.51, 9.1, 19.49], [3.69, 7.35, 19.62], [3.63, 7.1, 22.19], [6.24, 8.79, 23.8], [3.64, 10.92, 6.71], [5.46, 12.74, 6.78], [5.46, 12.74, 9.26], [3.64, 10.92, 9.26], [3.64, 10.92, 11.84], [5.46, 12.74, 11.84], [5.46, 12.74, 14.41], [3.64, 10.92, 14.41], [3.64, 10.92, 16.99], [5.46, 12.74, 16.99], [5.46, 12.73, 19.47], [3.73, 10.92, 19.76], [3.38, 10.99, 22.35], [5.88, 12.84, 23.83], [5.99, 7.86, 43.69], [0.78, 4.79, 43.03], [6.9, 3.6, 42.64], [1.26, 5.9, 42.05], [0.67, 7.33, 41.89], [2.59, 5.66, 41.24], [6.32, 4.37, 41.27], [4.29, 7.62, 40.6], [3.51, 6.34, 40.04], [5.33, 8.76, 40.09], [4.51, 5.18, 39.55], [6.17, 8.15, 38.84], [2.53, 6.79, 38.85], [0.71, 5.05, 38.17], [7.08, 8.69, 37.62], [1.62, 6.26, 37.62], [0.71, 7.47, 37.08], [2.52, 5.72, 36.4], [6.17, 4.37, 36.4], [4.35, 7.47, 35.73], [3.44, 6.26, 35.19], [5.26, 3.83, 35.19], [4.35, 5.04, 34.65], [6.17, 8.14, 33.96], [2.53, 6.8, 33.97], [0.71, 5.05, 33.3], [7.08, 8.69, 32.75], [1.62, 6.26, 32.75], [0.71, 7.47, 32.21], [2.52, 5.72, 31.53], [6.17, 4.37, 31.53], [4.35, 7.47, 30.86], [3.44, 6.26, 30.31], [5.26, 3.83, 30.31], [4.34, 5.03, 29.72], [6.07, 8.12, 29.01], [2.48, 6.89, 29.18], [0.83, 5.05, 28.36], [7.0, 8.67, 27.81], [1.68, 6.36, 27.91], [0.69, 7.46, 27.31], [2.81, 5.91, 26.83], [6.16, 4.47, 26.76], [4.69, 7.29, 25.45], [3.39, 6.32, 25.37], [4.86, 3.9, 26.09], [4.12, 4.79, 25.03], [2.34, 6.73, 24.3], [5.99, 12.72, 43.69], [0.78, 9.64, 43.03], [6.9, 8.46, 42.64], [1.26, 10.75, 42.05], [0.67, 12.19, 41.89], [2.59, 10.51, 41.24], [6.32, 9.22, 41.27], [4.29, 12.47, 40.6], [3.51, 11.19, 40.04], [5.33, 13.61, 40.09], [4.51, 10.04, 39.55], [6.17, 13.0, 38.84], [2.53, 11.65, 38.85], [0.71, 9.9, 38.17], [7.08, 13.54, 37.62], [1.62, 11.11, 37.62], [0.71, 12.33, 37.08], [2.52, 10.57, 36.4], [6.17, 9.22, 36.4], [4.35, 12.33, 35.73], [3.44, 11.11, 35.19], [5.26, 8.68, 35.19], [4.35, 9.9, 34.65], [6.17, 13.0, 33.96], [2.53, 11.65, 33.97], [0.71, 9.9, 33.3], [7.08, 13.54, 32.75], [1.62, 11.11, 32.75], [0.71, 12.33, 32.21], [2.52, 10.57, 31.53], [6.17, 9.22, 31.53], [4.35, 12.33, 30.86], [3.44, 11.11, 30.31], [5.26, 8.68, 30.31], [4.35, 9.9, 29.76], [6.1, 13.03, 29.01], [2.45, 11.66, 29.17], [0.58, 9.88, 28.43], [7.04, 13.47, 27.77], [1.59, 11.05, 27.97], [0.73, 12.25, 27.33], [2.61, 10.41, 26.9], [6.19, 9.16, 26.5], [4.38, 12.18, 26.0], [3.31, 11.02, 25.58], [5.37, 8.75, 25.14], [4.18, 9.83, 24.87], [2.27, 11.5, 24.49], [5.99, 3.01, 43.69], [0.78, 14.5, 43.03], [6.9, 13.31, 42.64], [1.26, 1.05, 42.05], [0.67, 2.48, 41.89], [2.59, 0.8, 41.24], [6.32, 14.08, 41.27], [4.29, 2.77, 40.6], [3.51, 1.48, 40.04], [5.33, 3.9, 40.09], [4.51, 0.33, 39.55], [6.17, 3.29, 38.84], [2.53, 1.94, 38.85], [0.71, 0.19, 38.17], [7.08, 3.83, 37.62], [1.62, 1.4, 37.62], [0.71, 2.62, 37.08], [2.52, 0.86, 36.4], [6.17, 14.08, 36.4], [4.35, 2.62, 35.73], [3.44, 1.4, 35.19], [5.26, 13.54, 35.19], [4.35, 0.19, 34.65], [6.17, 3.29, 33.96], [2.53, 1.94, 33.97], [0.71, 0.19, 33.3], [7.08, 3.83, 32.75], [1.62, 1.4, 32.75], [0.71, 2.62, 32.21], [2.52, 0.86, 31.53], [6.17, 14.08, 31.53], [4.35, 2.62, 30.86], [3.44, 1.4, 30.31], [5.26, 13.54, 30.31], [4.36, 0.2, 29.77], [6.21, 3.31, 29.1], [2.51, 1.91, 29.07], [0.61, 0.18, 28.3], [7.17, 3.84, 27.94], [1.6, 1.36, 27.85], [0.72, 2.64, 27.3], [2.51, 0.84, 26.63], [6.28, 13.88, 26.39], [4.55, 2.39, 26.33], [3.5, 1.35, 25.46], [5.26, 13.32, 25.24], [4.31, 0.06, 24.91], [2.93, 2.13, 24.24]], "relaxed_positions_A": [[7.28, 0.0, 6.71], [1.82, 1.82, 6.78], [1.82, 1.82, 9.26], [7.28, 0.0, 9.26], [0.0, 0.0, 11.84], [1.82, 1.82, 11.84], [1.82, 1.82, 14.41], [0.0, 0.0, 14.41], [0.0, 0.0, 16.99], [1.82, 1.82, 16.99], [1.82, 1.82, 19.5], [7.21, 14.49, 19.6], [7.27, 0.07, 22.18], [1.62, 1.75, 21.84], [7.28, 3.64, 6.71], [1.82, 5.46, 6.78], [1.82, 5.46, 9.26], [7.28, 3.64, 9.26], [0.0, 3.64, 11.84], [1.82, 5.46, 11.84], [1.82, 5.46, 14.41], [0.0, 3.64, 14.41], [0.0, 3.64, 16.99], [1.82, 5.46, 16.99], [1.83, 5.46, 19.52], [7.27, 3.64, 19.54], [0.01, 3.61, 22.04], [1.88, 5.34, 21.89], [7.28, 7.28, 6.71], [1.82, 9.1, 6.78], [1.82, 9.1, 9.26], [7.28, 7.28, 9.26], [0.0, 7.28, 11.84], [1.82, 9.1, 11.84], [1.82, 9.1, 14.41], [0.0, 7.28, 14.41], [0.0, 7.28, 16.99], [1.82, 9.1, 16.99], [1.77, 9.12, 19.67], [7.27, 7.34, 19.57], [0.35, 7.09, 22.61], [1.9, 9.17, 22.09], [7.28, 10.92, 6.71], [1.82, 12.74, 6.78], [1.82, 12.74, 9.26], [7.28, 10.92, 9.26], [0.0, 10.92, 11.84], [1.82, 12.74, 11.84], [1.82, 12.74, 14.41], [0.0, 10.92, 14.41], [0.0, 10.92, 16.99], [1.82, 12.74, 16.99], [1.77, 12.73, 19.62], [7.19, 10.93, 19.47], [0.38, 10.96, 23.21], [1.78, 12.81, 22.02], [3.64, 0.0, 6.71], [5.46, 1.82, 6.78], [5.46, 1.82, 9.26], [3.64, 0.0, 9.26], [3.64, 0.0, 11.84], [5.46, 1.82, 11.84], [5.46, 1.82, 14.41], [3.64, 0.0, 14.41], [3.64, 0.0, 16.99], [5.46, 1.82, 16.99], [5.43, 1.82, 19.58], [3.66, 14.51, 19.61], [3.41, 0.26, 22.32], [5.45, 1.79, 22.03], [3.64, 3.64, 6.71], [5.46, 5.46, 6.78], [5.46, 5.46, 9.26], [3.64, 3.64, 9.26], [3.64, 3.64, 11.84], [5.46, 5.46, 11.84], [5.46, 5.46, 14.41], [3.64, 3.64, 14.41], [3.64, 3.64, 16.99], [5.46, 5.46, 16.99], [5.49, 5.48, 19.62], [3.65, 3.63, 19.55], [3.6, 3.61, 22.27], [5.54, 5.5, 22.1], [3.64, 7.28, 6.71], [5.46, 9.1, 6.78], [5.46, 9.1, 9.26], [3.64, 7.28, 9.26], [3.64, 7.28, 11.84], [5.46, 9.1, 11.84], [5.46, 9.1, 14.41], [3.64, 7.28, 14.41], [3.64, 7.28, 16.99], [5.46, 9.1, 16.99], [5.5, 9.1, 19.47], [3.68, 7.34, 19.63], [3.62, 7.11, 22.16], [6.27, 8.79, 23.79], [3.64, 10.92, 6.71], [5.46, 12.74, 6.78], [5.46, 12.74, 9.26], [3.64, 10.92, 9.26], [3.64, 10.92, 11.84], [5.46, 12.74, 11.84], [5.46, 12.74, 14.41], [3.64, 10.92, 14.41], [3.64, 10.92, 16.99], [5.46, 12.74, 16.99], [5.46, 12.73, 19.45], [3.73, 10.93, 19.76], [3.41, 11.0, 22.3], [5.89, 12.79, 23.82], [6.0, 7.89, 43.65], [0.8, 4.81, 42.99], [6.92, 3.63, 42.6], [1.28, 5.92, 42.01], [0.69, 7.35, 41.85], [2.61, 5.68, 41.19], [6.34, 4.39, 41.23], [4.31, 7.64, 40.56], [3.52, 6.36, 40.0], [5.34, 8.78, 40.04], [4.52, 5.21, 39.51], [6.18, 8.17, 38.8], [2.54, 6.81, 38.8], [0.72, 5.07, 38.12], [7.09, 8.71, 37.58], [1.64, 6.28, 37.58], [0.72, 7.49, 37.04], [2.54, 5.74, 36.36], [6.19, 4.39, 36.36], [4.36, 7.49, 35.69], [3.45, 6.28, 35.14], [5.28, 3.85, 35.14], [4.37, 5.07, 34.6], [6.18, 8.17, 33.92], [2.55, 6.82, 33.92], [0.72, 5.07, 33.25], [7.09, 8.71, 32.71], [1.64, 6.28, 32.71], [0.72, 7.49, 32.17], [2.54, 5.74, 31.48], [6.19, 4.39, 31.49], [4.36, 7.49, 30.82], [3.45, 6.28, 30.27], [5.28, 3.85, 30.27], [4.35, 5.05, 29.7], [6.09, 8.13, 28.99], [2.49, 6.91, 29.15], [0.84, 5.07, 28.33], [7.02, 8.69, 27.78], [1.7, 6.37, 27.86], [0.71, 7.49, 27.29], [2.82, 5.93, 26.8], [6.22, 4.44, 26.65], [4.76, 7.27, 25.47], [3.43, 6.34, 25.34], [4.95, 3.86, 25.92], [4.13, 4.8, 24.99], [2.39, 6.79, 24.29], [6.0, 12.74, 43.65], [0.8, 9.66, 42.99], [6.92, 8.48, 42.6], [1.28, 10.78, 42.01], [0.69, 12.21, 41.85], [2.61, 10.53, 41.19], [6.34, 9.24, 41.23], [4.31, 12.5, 40.56], [3.52, 11.21, 40.0], [5.34, 13.63, 40.04], [4.52, 10.06, 39.51], [6.18, 13.02, 38.8], [2.54, 11.67, 38.8], [0.72, 9.92, 38.12], [7.09, 13.56, 37.58], [1.64, 11.13, 37.58], [0.72, 12.35, 37.04], [2.54, 10.59, 36.36], [6.19, 9.25, 36.36], [4.36, 12.35, 35.69], [3.45, 11.13, 35.14], [5.28, 8.71, 35.14], [4.37, 9.92, 34.6], [6.18, 13.02, 33.92], [2.55, 11.67, 33.92], [0.72, 9.92, 33.25], [7.09, 13.56, 32.71], [1.64, 11.13, 32.71], [0.72, 12.35, 32.17], [2.54, 10.59, 31.48], [6.19, 9.25, 31.49], [4.36, 12.35, 30.82], [3.45, 11.13, 30.27], [5.28, 8.71, 30.27], [4.37, 9.93, 29.73], [6.13, 13.05, 28.98], [2.46, 11.69, 29.14], [0.59, 9.89, 28.44], [7.05, 13.48, 27.72], [1.6, 11.06, 27.93], [0.73, 12.26, 27.3], [2.61, 10.4, 26.88], [6.2, 9.2, 26.49], [4.39, 12.14, 25.99], [3.32, 11.0, 25.55], [5.4, 8.74, 25.12], [4.18, 9.78, 24.87], [2.28, 11.48, 24.47], [6.0, 3.03, 43.65], [0.8, 14.52, 42.99], [6.92, 13.33, 42.6], [1.28, 1.07, 42.01], [0.69, 2.5, 41.85], [2.61, 0.83, 41.19], [6.34, 14.1, 41.23], [4.31, 2.79, 40.56], [3.52, 1.5, 40.0], [5.34, 3.92, 40.04], [4.52, 0.35, 39.51], [6.18, 3.32, 38.8], [2.54, 1.96, 38.8], [0.72, 0.21, 38.12], [7.09, 3.85, 37.58], [1.64, 1.42, 37.58], [0.72, 2.64, 37.04], [2.54, 0.88, 36.36], [6.19, 14.1, 36.36], [4.36, 2.64, 35.69], [3.45, 1.42, 35.14], [5.28, 13.56, 35.14], [4.37, 0.21, 34.6], [6.18, 3.31, 33.92], [2.55, 1.96, 33.92], [0.72, 0.21, 33.25], [7.09, 3.85, 32.71], [1.64, 1.42, 32.71], [0.72, 2.64, 32.17], [2.54, 0.88, 31.48], [6.19, 14.1, 31.49], [4.36, 2.64, 30.82], [3.45, 1.42, 30.27], [5.28, 13.56, 30.27], [4.37, 0.22, 29.74], [6.22, 3.35, 29.05], [2.5, 1.92, 29.05], [0.64, 0.19, 28.24], [7.19, 3.86, 27.87], [1.63, 1.38, 27.8], [0.75, 2.64, 27.27], [2.59, 0.87, 26.62], [6.27, 13.88, 26.36], [4.7, 2.34, 26.19], [3.55, 1.33, 25.41], [5.26, 13.28, 25.21], [4.3, 0.0, 24.86], [2.96, 2.15, 24.23]], "largest_force_eV_per_A": 0.059}, "notes_on_the_results": {"warnings": ["Alone, the slab of SiO₂ has states deep in its gap, as a face that isn't fully reconstructed does. Its bare levels, the dipole and the work may therefore be far from a real surface's, and so may the line-up where the crystals hardly bond.", "The joined cell has rearranged, moving an atom of O in SrO by 1.9 Å, and another search could end elsewhere.", "The crystals have begun to react or mix, and the values include that. These atoms have lost at least half of their shortest bonds to their own crystal, and are bonded to the other: 2 O of SrO (from Sr to Si).", "Alone, the slab of SiO₂ has rearranged, moving an atom of O by 2.2 Å. Its bare levels are that slab's, and the work is measured against it.", "The joined cell is the search's own, and wasn't started again from the lower bare film, so it may not be the lowest. A lower one would have a higher work, and could have another line-up and dipole.", "The comparison with measurements had each search's own bare slabs and joined cell, so it doesn't test a work that is found this way."]}, "run_times": ["structure search with the learned potential PET-MAD and D3 (256 atoms): 735 s on 16 vCPUs (AMD EPYC).", "r²SCAN+rVV10 potentials and edges of a bulk crystal in our DFT code, 2 runs (2 to 6 atoms): 6 s each on 16 vCPUs (AMD EPYC, Intel Xeon).", "HSE06 band edges of a bulk crystal in our DFT code, 2 runs (2 to 6 atoms): 6 to 8 s each on 16 vCPUs (AMD EPYC, Intel Xeon).", "r²SCAN+rVV10 relaxation of a slab in our DFT code, 3 runs (112 to 256 atoms): 67 to 783 s each on 16 vCPUs (AMD EPYC, Intel Xeon).", "r²SCAN+rVV10 single point of a slab in our DFT code, 3 runs (112 to 256 atoms): 43 to 409 s each on 16 vCPUs (AMD EPYC, Intel Xeon).", "r²SCAN+rVV10 relaxation of the film that starts from the table's slab in our DFT code (144 atoms): 107 s on 16 vCPUs (Intel Xeon).", "r²SCAN+rVV10 single point of the film that starts from the table's slab in our DFT code (144 atoms): 155 s on 16 vCPUs (Intel Xeon).", "HSE06 band edges of SrO, at listed points and over the zone, in our DFT code (2 atoms): 7 s on 16 vCPUs (Intel Xeon).", "HSE06 band edges of SiO₂, at listed points and over the zone, in our DFT code (6 atoms): 9 s on 16 vCPUs (AMD EPYC)."]}